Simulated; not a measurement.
{"material": "Pna2₁ ZnSiN₂(010) on I-43d Sc₄C₃(100)", "family": "junctions of semiconductors and insulators", "design": {"substrate": "Sc4C3", "film": "ZnSiN2", "fit": 1}, "method": "One abrupt interface between two stoichiometric slabs in vacuum, at 0 K, with the film strained to the substrate. Indices are on the axes of each space group's standard setting. Each crystal was relaxed beforehand in r²SCAN+rVV10 in VASP. The learned potential PET-MAD ranked its faces and endings, and with D3 chose the arrangement, and but for magnetic metals and some other magnets set the film's thinning and inner displacements and each slab's far face, which DFT holds as they are. r²SCAN+rVV10 in our DFT code (PAW, 480 eV, dipole correction) relaxed up to 6 Å on each side of the interface, and the same atoms of each slab alone, for up to three pairs of endings. The values are those of the pair with the highest work of separation less the cost of its two cuts, which is the potential's less what the bare slabs gain in DFT. Band edges are those of the unstrained bulk crystals in HSE06, plus any spin–orbit shift from r²SCAN in VASP, lined up by the atoms' potentials in each slab's middle, and followed to the interface along any field there.", "check_against_measurements": {"summary": "The valence offsets were compared with published measurements on 103 pairs, whatever face was measured, and the conduction offsets on 40, many of them derived from measured gaps. They were 0.91 and 0.93 eV off (root mean square). Half of the valence offsets were within 0.38 eV, but 19 missed by over 1 eV, and the worst by 3.9 eV. Sorted afterwards, those with a face that is said to be made neutral by a partly filled plane, or with a warning of a field, did no better than predicting no change, and those with a gap of over 6 eV were about 1.2 eV off. The work and the dipole are unchecked. About a fifth of the library was added after this comparison: most of its magnets, ordered alloys and semimetals, every crystal of over 24 atoms, and those with Pr, Nd or a noble gas.", "properties": {"valence offset": {"bar": "missed, with a mean error in a change of 0.92 eV, against a bar of 0.35 and 1.76 for predicting no change", "least_change_taken_as_resolved": "0.95 eV"}, "conduction offset": {"bar": "missed, with a mean error in a change of 0.70 eV, against a bar of 0.35 and 1.42 for predicting no change", "least_change_taken_as_resolved": "0.95 eV"}}}, "warnings": ["Nothing tests how far the two crystals would react in time, or whether this interface could be grown. Other faces, endings or oxygen contents can give very different values."], "caution": "Some of these results are doubtful; see the notes after them.", "substrate": {"formula": "Sc4C3", "space_group": "I-43d", "lattice_lengths_A": [7.194, 7.194, 7.194], "face": "(100)", "cells_in_the_ending": 1, "outer_planes_before_relaxing": "C, Sc₂ at 0.4 Å, C at 0.9 Å, Sc₂ at 1.4 Å (the cut goes through a plane of C₂, and leaves it partly filled, with C)", "on_the_relaxed_bare_face": "each element's outermost atom lies at a depth of 0.0 Å for Sc and 0.9 Å for C", "hse06_gap_eV": 0.97, "r2scan_rvv10_gap_without_spin_orbit_coupling_eV": 0.53, "spin_orbit_coupling_included": false, "bare_ionisation_energy_eV": 3.12, "bare_electron_affinity_eV": 2.16}, "film": {"formula": "ZnSiN2", "space_group": "Pna2_1", "lattice_lengths_A": [5.229, 6.244, 5.019], "face": "(010)", "cells_in_the_ending": 1, "outer_planes_before_relaxing": "ZnSiN, N at 0.3 Å, ZnSiN at 1.7 Å, N at 1.9 Å", "on_the_relaxed_bare_face": "each element's outermost atom lies at a depth of 0.0 Å for N, 0.3 Å for Zn and 0.5 Å for Si", "note": "The lattice lengths are the unstrained crystal's, and the bare levels the strained film's.", "hse06_gap_eV": 4.88, "r2scan_rvv10_gap_without_spin_orbit_coupling_eV": 3.86, "spin_orbit_coupling_included": true, "bare_ionisation_energy_eV": 7.22, "bare_electron_affinity_eV": 2.34}, "fit": "2 cells of ZnSiN₂(010) on 1 of Sc₄C₃(100), with [10-1] along [001], in 51.8 Å² and 187 atoms; the film is strained by +1.4% and −2.7% in the plane and +0.8% along its normal", "values": {"valence_offset_eV": -2.96, "conduction_offset_eV": 0.95, "work_of_separation_J_per_m2": 2.6, "shortest_distance_across_A": 1.85, "interface_dipole_eV": 1.13, "alignment": "straddling (type I), with the lower conduction edge in Sc₄C₃ and the higher valence edge in Sc₄C₃"}, "standard_errors": {"work_of_separation_J_per_m2": 0.09, "valence_offset_eV": 0.17, "conduction_offset_eV": 0.17, "interface_dipole_eV": 0.2, "shortest_distance_across_A": 0.24}, "definitions": {"valence_offset_eV": "The film's valence edge less the substrate's.", "conduction_offset_eV": "The film's conduction edge less the substrate's.", "work_of_separation_J_per_m2": "The energy to part the interface into two relaxed slabs, with the film still strained.", "shortest_distance_across_A": "The shortest distance between an atom of the substrate and one of the film.", "interface_dipole_eV": "How far joining raises the film's levels against the substrate's, from where a common vacuum level puts them.", "standard_errors": "Rough allowances for tied endings, a field in a slab, charge in r²SCAN's bands or a semimetal's gap on the k-mesh. They aren't statistical, and leave out the method's own error."}, "search": ["the learned potential PET-MAD, with D3's dispersion, relaxed 128 placings of 2 pairs of endings, and has a work of separation of 2.41 J/m² for this one", "Sc₄C₃ ends, before relaxing and in one cell of its face, in C, Sc₂ at 0.4 Å, C at 0.9 Å, Sc₂ at 1.4 Å (the cut goes through a plane of C₂, and leaves it partly filled, with C)", "ZnSiN₂ ends, before relaxing and in one cell of its face, in ZnSiN, N at 0.3 Å, ZnSiN at 1.7 Å, N at 1.9 Å"], "other_endings": ["in the same DFT with ZnSiN₂ ending in another arrangement of the same planes, which ranks 0.11 J/m² behind: valence offset −2.63 eV, conduction offset +1.28 eV, dipole +1.53 eV and work of separation 2.42 J/m², with a bare ionisation energy of 7.29 eV for ZnSiN₂ and N–C nearest across (its joined cell's furthest atom, of N, moved 1.47 Å; less sure, for states deep in a bare slab's gap, a rearranged joined cell and a rearranged bare slab)", "another pair of endings ties with the first, in this ranking or in the potential's alone, so its values could have come first"], "bonding": "shortest distance across 1.85 Å (Si–C, the film's atom first); contacts within 1.17 times their covalent radii and 0.7 Å of both atoms' shortest: Si–C 1.9 per nm² at 1.85 Å, N–Sc 13.5 per nm² at 2.03–2.74 Å, Zn–C 1.9 per nm² at 2.23 Å, Zn–Sc 7.7 per nm² at 2.53–2.88 Å, Si–Sc 3.9 per nm² at 2.54–3.24 Å", "structure": {"cell_A": [[7.194, 0.0, 0.0], [0.0, 7.194, 0.0], [0.0, 0.0, 56.0]], "symbols": "C Sc Sc C Sc Sc C C Sc Sc C Sc Sc C C Sc Sc C Sc Sc C C Sc Sc C Sc Sc C C Sc Sc C Sc Sc C C Sc Sc C Sc Sc C C Sc Sc C Sc Sc C C Sc Sc C Sc Sc C C Sc Sc C Sc Sc C C Sc Sc C Sc Sc C C Sc Sc C Sc Sc C C Sc Sc C Sc Sc C C Sc Sc C Sc Sc C N Zn Si N N Si Zn N N Zn Si N N Si Zn N N Zn Si N N Si Zn N N Zn Si N N Si Zn N N Zn Si N N Si Zn N N Zn Si N N Si Zn N N Zn Si N N Si Zn N N Zn Si N N Si Zn N N Zn Si N N Si Zn N N Zn Si N N Si Zn N N Zn Si N N Si Zn N N Zn Si N N Si Zn N", "substrate_atoms": 91, "positions_from_the_learned_potential_A": [[6.37, 4.83, 7.75], [4.6, 5.8, 7.21], [6.26, 2.55, 7.68], [5.19, 0.57, 8.09], [3.02, 0.51, 8.7], [0.07, 6.89, 8.35], [2.95, 5.46, 8.88], [0.98, 1.9, 8.71], [3.4, 3.33, 9.31], [0.57, 4.15, 9.34], [5.49, 3.53, 10.08], [5.12, 5.69, 10.22], [5.67, 1.4, 10.39], [3.5, 1.03, 10.76], [0.06, 6.43, 10.59], [1.33, 1.52, 11.0], [2.22, 5.86, 11.07], [1.81, 3.69, 11.47], [6.8, 3.94, 12.12], [3.95, 3.26, 12.14], [6.37, 1.78, 12.54], [4.54, 5.43, 12.46], [6.83, 6.83, 12.84], [3.96, 0.36, 12.84], [1.8, 0.0, 13.38], [1.44, 2.16, 13.92], [2.16, 5.03, 13.92], [0.0, 4.5, 14.28], [3.6, 2.7, 14.28], [5.03, 5.03, 14.64], [5.76, 2.16, 14.64], [5.4, 0.0, 15.18], [3.24, 0.36, 15.71], [0.36, 6.83, 15.71], [2.7, 5.4, 16.08], [0.9, 1.8, 16.08], [3.24, 3.24, 16.44], [0.36, 3.96, 16.44], [5.4, 3.6, 16.98], [5.03, 5.76, 17.51], [5.76, 1.44, 17.51], [3.6, 0.9, 17.87], [0.0, 6.29, 17.87], [1.44, 1.44, 18.24], [2.16, 5.76, 18.24], [1.8, 3.6, 18.77], [6.83, 3.96, 19.31], [3.96, 3.24, 19.31], [6.29, 1.8, 19.67], [4.5, 5.4, 19.67], [6.83, 6.83, 20.03], [3.96, 0.36, 20.03], [1.8, 0.0, 20.57], [1.44, 2.16, 21.11], [2.16, 5.03, 21.11], [0.0, 4.5, 21.47], [3.6, 2.7, 21.47], [5.03, 5.03, 21.83], [5.76, 2.16, 21.83], [5.4, 0.0, 22.37], [3.24, 0.36, 22.91], [0.36, 6.83, 22.91], [2.7, 5.4, 23.27], [0.9, 1.8, 23.27], [3.24, 3.24, 23.63], [0.36, 3.96, 23.63], [5.4, 3.6, 24.17], [5.03, 5.76, 24.71], [5.76, 1.44, 24.71], [3.62, 0.87, 25.04], [0.02, 6.26, 25.08], [1.49, 1.39, 25.4], [2.18, 5.67, 25.46], [1.75, 3.53, 25.96], [6.73, 4.05, 26.35], [3.88, 3.19, 26.65], [6.15, 1.85, 26.96], [4.39, 5.36, 26.8], [6.89, 6.89, 27.21], [4.01, 0.3, 27.17], [1.84, 0.4, 27.71], [1.08, 2.67, 28.08], [2.28, 5.43, 28.71], [0.1, 4.82, 28.46], [3.73, 3.12, 29.01], [5.1, 4.85, 28.85], [5.76, 1.78, 29.26], [4.56, 7.05, 29.5], [2.8, 1.26, 29.77], [7.06, 6.16, 30.2], [1.01, 0.34, 28.88], [0.47, 3.8, 48.79], [2.27, 4.35, 48.49], [6.77, 5.08, 48.32], [0.11, 6.67, 48.43], [5.5, 4.86, 47.21], [4.7, 3.33, 47.04], [0.52, 2.74, 47.11], [5.85, 2.02, 46.86], [0.09, 7.05, 45.62], [6.54, 5.16, 45.41], [5.96, 1.0, 45.46], [0.84, 3.77, 45.31], [6.24, 1.98, 44.05], [4.16, 6.4, 43.89], [4.72, 3.35, 43.89], [5.46, 5.24, 43.72], [0.46, 3.83, 42.49], [2.34, 4.57, 42.31], [6.48, 5.13, 42.32], [0.11, 6.65, 42.15], [5.5, 4.85, 40.91], [4.69, 3.33, 40.74], [0.54, 2.78, 40.75], [5.85, 2.03, 40.57], [0.07, 7.04, 39.34], [6.51, 5.15, 39.17], [5.96, 1.01, 39.18], [0.84, 3.78, 39.01], [6.24, 1.99, 37.76], [4.16, 6.4, 37.59], [4.71, 3.36, 37.6], [5.46, 5.24, 37.43], [0.46, 3.82, 36.18], [2.34, 4.57, 36.01], [6.48, 5.12, 36.05], [0.09, 6.64, 35.88], [5.5, 4.85, 34.64], [4.7, 3.35, 34.44], [0.54, 2.79, 34.42], [5.85, 2.03, 34.24], [0.03, 7.0, 33.07], [6.47, 5.08, 32.9], [5.96, 1.01, 32.84], [0.82, 3.85, 32.62], [6.25, 1.94, 31.4], [4.27, 6.33, 31.21], [4.54, 3.32, 31.19], [5.47, 5.1, 31.15], [4.07, 0.2, 48.79], [5.87, 0.75, 48.49], [3.18, 1.49, 48.32], [3.71, 3.07, 48.43], [1.9, 1.26, 47.21], [1.1, 6.93, 47.04], [4.11, 6.33, 47.11], [2.25, 5.62, 46.86], [3.68, 3.45, 45.62], [2.94, 1.57, 45.41], [2.36, 4.6, 45.46], [4.44, 0.18, 45.31], [2.64, 5.58, 44.05], [0.56, 2.8, 43.89], [1.12, 6.95, 43.89], [1.87, 1.64, 43.72], [4.05, 0.23, 42.49], [5.93, 0.98, 42.31], [2.89, 1.53, 42.32], [3.7, 3.05, 42.15], [1.9, 1.25, 40.91], [1.09, 6.93, 40.74], [4.13, 6.37, 40.75], [2.26, 5.63, 40.57], [3.67, 3.44, 39.34], [2.91, 1.56, 39.17], [2.36, 4.6, 39.18], [4.44, 0.19, 39.01], [2.64, 5.58, 37.76], [0.56, 2.8, 37.59], [1.11, 6.95, 37.6], [1.87, 1.64, 37.43], [4.05, 0.22, 36.18], [5.93, 0.99, 36.02], [2.89, 1.53, 36.05], [3.71, 3.05, 35.84], [1.88, 1.24, 34.66], [1.07, 6.91, 34.5], [4.14, 6.36, 34.45], [2.24, 5.63, 34.23], [3.69, 3.49, 33.03], [3.07, 1.59, 33.08], [2.36, 4.61, 32.81], [4.47, 0.15, 32.66], [2.64, 5.59, 31.35], [0.63, 2.73, 31.25], [1.58, 7.09, 31.9], [1.94, 1.68, 31.53]], "relaxed_positions_A": [[6.37, 4.83, 7.75], [4.6, 5.8, 7.21], [6.26, 2.55, 7.68], [5.19, 0.57, 8.09], [3.02, 0.51, 8.7], [0.07, 6.89, 8.35], [2.95, 5.46, 8.88], [0.98, 1.9, 8.71], [3.4, 3.33, 9.31], [0.57, 4.15, 9.34], [5.49, 3.53, 10.08], [5.12, 5.69, 10.22], [5.67, 1.4, 10.39], [3.5, 1.03, 10.76], [0.06, 6.43, 10.59], [1.33, 1.52, 11.0], [2.22, 5.86, 11.07], [1.81, 3.69, 11.47], [6.8, 3.94, 12.12], [3.95, 3.26, 12.14], [6.37, 1.78, 12.54], [4.54, 5.43, 12.46], [6.83, 6.83, 12.84], [3.96, 0.36, 12.84], [1.8, 0.0, 13.38], [1.44, 2.16, 13.92], [2.16, 5.03, 13.92], [0.0, 4.5, 14.28], [3.6, 2.7, 14.28], [5.03, 5.03, 14.64], [5.76, 2.16, 14.64], [5.4, 0.0, 15.18], [3.24, 0.36, 15.71], [0.36, 6.83, 15.71], [2.7, 5.4, 16.08], [0.9, 1.8, 16.08], [3.24, 3.24, 16.44], [0.36, 3.96, 16.44], [5.4, 3.6, 16.98], [5.03, 5.76, 17.51], [5.76, 1.44, 17.51], [3.6, 0.9, 17.87], [0.0, 6.29, 17.87], [1.44, 1.44, 18.24], [2.16, 5.76, 18.24], [1.8, 3.6, 18.77], [6.83, 3.96, 19.31], [3.96, 3.24, 19.31], [6.29, 1.8, 19.67], [4.5, 5.4, 19.67], [6.83, 6.83, 20.03], [3.96, 0.36, 20.03], [1.8, 0.0, 20.57], [1.44, 2.16, 21.11], [2.16, 5.03, 21.11], [0.0, 4.5, 21.47], [3.6, 2.7, 21.47], [5.03, 5.03, 21.83], [5.76, 2.16, 21.83], [5.4, 0.0, 22.37], [3.24, 0.36, 22.91], [0.36, 6.83, 22.91], [2.7, 5.4, 23.27], [0.9, 1.8, 23.27], [3.24, 3.24, 23.63], [0.36, 3.96, 23.63], [5.4, 3.6, 24.17], [5.03, 5.76, 24.71], [5.76, 1.44, 24.71], [3.62, 0.87, 25.04], [0.0, 6.27, 25.08], [1.5, 1.39, 25.43], [2.17, 5.68, 25.45], [1.75, 3.54, 25.89], [6.77, 4.06, 26.3], [3.9, 3.21, 26.73], [6.13, 1.85, 26.97], [4.36, 5.39, 26.82], [6.95, 6.88, 27.26], [4.01, 0.34, 27.17], [1.8, 0.42, 27.75], [0.96, 2.65, 28.12], [2.41, 5.59, 28.65], [0.18, 4.79, 28.37], [3.89, 3.14, 29.03], [5.2, 4.95, 28.86], [5.82, 1.52, 29.38], [4.32, 7.01, 29.48], [2.8, 1.37, 29.72], [7.53, 5.01, 30.49], [0.91, 0.48, 28.99], [0.45, 3.76, 48.82], [2.25, 4.31, 48.52], [6.75, 5.05, 48.35], [0.09, 6.63, 48.46], [5.48, 4.83, 47.24], [4.68, 3.3, 47.07], [0.5, 2.7, 47.14], [5.83, 1.99, 46.89], [0.07, 7.01, 45.65], [6.52, 5.13, 45.44], [5.94, 0.97, 45.48], [0.82, 3.74, 45.33], [6.22, 1.95, 44.07], [4.14, 6.37, 43.92], [4.7, 3.32, 43.92], [5.44, 5.2, 43.75], [0.44, 3.79, 42.52], [2.32, 4.54, 42.34], [6.46, 5.09, 42.35], [0.09, 6.61, 42.18], [5.48, 4.81, 40.94], [4.67, 3.3, 40.77], [0.52, 2.74, 40.78], [5.83, 2.0, 40.6], [0.05, 7.0, 39.37], [6.49, 5.12, 39.19], [5.94, 0.97, 39.2], [0.82, 3.75, 39.03], [6.22, 1.95, 37.79], [4.14, 6.37, 37.62], [4.69, 3.32, 37.63], [5.44, 5.2, 37.46], [0.44, 3.79, 36.21], [2.32, 4.54, 36.03], [6.47, 5.09, 36.07], [0.09, 6.61, 35.89], [5.47, 4.81, 34.69], [4.67, 3.3, 34.46], [0.52, 2.75, 34.44], [5.82, 1.98, 34.28], [0.05, 6.97, 33.07], [6.39, 5.11, 32.97], [5.93, 0.94, 32.88], [0.78, 3.84, 32.66], [6.2, 1.89, 31.48], [4.23, 6.29, 31.19], [4.54, 3.32, 31.15], [5.52, 5.11, 31.15], [4.05, 0.17, 48.82], [5.85, 0.71, 48.52], [3.16, 1.45, 48.35], [3.69, 3.04, 48.46], [1.88, 1.23, 47.24], [1.08, 6.9, 47.07], [4.09, 6.3, 47.14], [2.23, 5.59, 46.89], [3.66, 3.42, 45.65], [2.92, 1.53, 45.44], [2.34, 4.57, 45.48], [4.42, 0.14, 45.33], [2.62, 5.55, 44.07], [0.54, 2.77, 43.92], [1.1, 6.92, 43.92], [1.85, 1.61, 43.75], [4.03, 0.2, 42.52], [5.91, 0.94, 42.34], [2.87, 1.5, 42.35], [3.68, 3.02, 42.18], [1.88, 1.22, 40.94], [1.07, 6.89, 40.77], [4.11, 6.34, 40.78], [2.24, 5.59, 40.6], [3.65, 3.41, 39.37], [2.89, 1.52, 39.19], [2.34, 4.57, 39.2], [4.42, 0.15, 39.03], [2.62, 5.55, 37.79], [0.54, 2.77, 37.62], [1.09, 6.92, 37.63], [1.85, 1.61, 37.46], [4.03, 0.19, 36.22], [5.92, 0.95, 36.03], [2.87, 1.5, 36.07], [3.69, 3.01, 35.88], [1.88, 1.22, 34.68], [1.07, 6.89, 34.47], [4.11, 6.32, 34.47], [2.23, 5.59, 34.28], [3.68, 3.46, 33.05], [3.06, 1.52, 33.07], [2.35, 4.59, 32.85], [4.45, 0.07, 32.68], [2.59, 5.54, 31.38], [0.59, 2.63, 31.33], [1.31, 7.12, 31.51], [1.96, 1.67, 31.54]], "largest_force_eV_per_A": 0.055}, "notes_on_the_results": {"warnings": ["Alone, the slab of Sc₄C₃ has states deep in its gap, as a face that isn't fully reconstructed does. Its bare levels, the dipole and the work may therefore be far from a real surface's, and so may the line-up where the crystals hardly bond.", "The joined cell has rearranged, moving an atom of C in Sc₄C₃ by 2.0 Å, and another search could end elsewhere.", "The crystals have begun to react or mix, and the values include that. These atoms have lost at least half of their shortest bonds to their own crystal, and are bonded to the other: 1 Sc of Sc₄C₃ (from C to N).", "Alone, the slab of Sc₄C₃ has rearranged, moving an atom of C by 2.2 Å, much as in the joined cell. Its bare levels are that slab's, and the work is measured against it."]}, "run_times": ["structure search with the learned potential PET-MAD and D3 (187 atoms): 853 s on 16 vCPUs (AMD EPYC).", "r²SCAN+rVV10 potentials and edges of a bulk crystal in our DFT code, 2 runs (14 to 16 atoms): 5 to 11 s each on 16 vCPUs (AMD EPYC, Intel Xeon).", "HSE06 band edges of a bulk crystal in our DFT code, 2 runs (14 to 16 atoms): 12 to 14 s each on 16 vCPUs (AMD EPYC, Intel Xeon).", "r²SCAN+rVV10 relaxation of a slab in our DFT code, 5 runs (91 to 187 atoms): 46 to 531 s each on 16 vCPUs (AMD EPYC, Intel Xeon).", "r²SCAN+rVV10 single point of a slab in our DFT code, 5 runs (91 to 187 atoms): 38 to 510 s each on 16 vCPUs (AMD EPYC, Intel Xeon)."]}